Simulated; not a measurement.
{"material": "amorphous Si₇₁Al₂₂Ti₇ oxynitride with 14% N", "family": "silicate, aluminate and oxynitride glasses", "design": {"Al": 22, "Mg": 0, "Sr": 0, "La": 0, "Y": 0, "Sc": 0, "Ta": 0, "Ti": 7, "nitrogen": 14}, "nominal_atomic_percent": {"Si": 25.67, "Al": 7.95, "Ti": 2.53, "O": 54.91, "N": 8.94}, "method": "One small cell of this glass, which a learned potential quenched from the melt. r²SCAN in the DFT code relaxed the atoms without spin, in a cell whose volume the potential had set, and HSE06 was run on the result. A gap lies between a cell's highest filled and lowest empty levels at Γ, so tail and defect states count. The formation energy is from the elements' crystals and O₂ and N₂ molecules, with no correction. The quench is many orders of magnitude faster than any real melt's, and the glass has no hydrogen or pores, so a deposited film may be denser or lighter. This composition may crystallise, unmix or lose nitrogen when it is really melted.", "check_against_measurements": "None of these values has been checked against measurements.", "atoms_in_the_cell": {"Al": 7, "N": 7, "O": 46, "Si": 21, "Ti": 2}, "shows_crystalline_order": false, "formation_energy_ev_per_atom": -2.673, "r2scan_gap_ev": 3.027, "hse06_gap_ev": 4.179, "relaxation": {"converged": true, "steps": 5, "energy_change_ev": -0.112, "largest_force_left_ev_per_angstrom": 0.056}, "structure_from_the_learned_potential": {"cubic_cell_side_angstrom": 10.437, "positions_angstrom": {"Al": [[6.67, 7.737, 4.347], [4.866, 7.333, 7.184], [9.252, 6.742, 5.961], [6.535, 6.174, 1.74], [5.574, 5.302, 4.736], [3.152, 4.422, 6.454], [7.899, 9.585, 7.0]], "N": [[6.519, 9.208, 3.114], [2.243, 5.264, 9.876], [9.224, 3.015, 6.168], [8.5, 5.529, 7.14], [3.951, 9.756, 2.249], [9.245, 7.966, 1.888], [6.212, 6.977, 8.44]], "O": [[1.48, 9.354, 6.264], [6.856, 3.423, 7.687], [8.056, 1.113, 10.128], [5.91, 6.329, 3.335], [5.922, 10.344, 0.481], [0.44, 7.067, 5.545], [0.317, 1.026, 10.34], [5.605, 6.862, 5.642], [1.427, 4.309, 6.622], [3.887, 8.786, 7.253], [6.877, 4.301, 5.258], [0.584, 2.437, 8.316], [8.458, 6.921, 4.306], [8.566, 7.952, 7.185], [2.349, 8.242, 4.03], [8.493, 6.865, 9.708], [8.126, 5.597, 2.018], [4.256, 3.187, 6.999], [5.613, 1.521, 8.861], [1.312, 1.851, 6.01], [2.062, 0.055, 8.528], [9.434, 9.266, 9.996], [3.949, 7.258, 9.608], [9.031, 0.31, 6.44], [4.035, 2.267, 2.862], [1.779, 7.773, 8.383], [5.914, 7.837, 0.912], [3.511, 5.98, 7.381], [7.544, 1.191, 4.521], [6.878, 9.243, 5.551], [2.57, 2.24, 10.016], [0.272, 5.844, 2.655], [5.691, 5.53, 0.397], [9.34, 0.152, 1.862], [1.731, 3.154, 3.778], [3.885, 4.504, 4.587], [7.009, 9.85, 8.434], [2.315, 0.629, 3.903], [5.002, 0.534, 4.491], [3.008, 4.445, 1.89], [4.763, 3.844, 9.4], [10.308, 9.189, 4.113], [0.491, 7.012, 0.153], [10.115, 1.457, 4.146], [1.22, 9.364, 1.917], [2.805, 7.268, 1.688]], "Si": [[10.126, 9.318, 2.503], [6.514, 10.373, 4.365], [2.345, 9.142, 7.622], [5.368, 2.97, 8.164], [1.238, 1.728, 4.418], [9.507, 7.766, 0.179], [9.365, 0.322, 0.235], [1.053, 8.446, 5.008], [2.72, 6.518, 8.809], [5.474, 6.882, 9.964], [8.962, 1.481, 5.333], [7.856, 4.065, 6.555], [2.6, 8.681, 2.468], [1.417, 1.381, 9.234], [3.199, 3.615, 3.292], [3.85, 0.687, 3.35], [0.458, 3.017, 6.811], [6.638, 0.483, 9.558], [7.882, 6.74, 8.189], [5.582, 9.321, 1.696], [9.205, 6.499, 2.781]], "Ti": [[3.301, 3.846, 0.007], [1.573, 6.029, 1.228]]}}, "structure_relaxed_by_dft": {"cubic_cell_side_angstrom": 10.437, "positions_angstrom": {"Al": [[6.655, 7.736, 4.346], [4.868, 7.344, 7.186], [9.264, 6.741, 5.956], [6.528, 6.149, 1.743], [5.575, 5.29, 4.737], [3.141, 4.405, 6.477], [7.907, 9.584, 7.008]], "N": [[6.529, 9.205, 3.105], [2.247, 5.255, 9.865], [9.227, 3.002, 6.158], [8.482, 5.527, 7.11], [3.956, 9.764, 2.255], [9.21, 7.969, 1.87], [6.217, 6.969, 8.44]], "O": [[1.462, 9.365, 6.271], [6.865, 3.431, 7.702], [8.076, 1.103, 10.108], [5.892, 6.324, 3.332], [5.935, 10.352, 0.481], [0.458, 7.057, 5.553], [0.335, 1.029, 10.367], [5.611, 6.857, 5.647], [1.415, 4.307, 6.645], [3.882, 8.793, 7.248], [6.864, 4.28, 5.257], [0.567, 2.433, 8.321], [8.449, 6.912, 4.307], [8.566, 7.949, 7.175], [2.34, 8.28, 4.04], [8.536, 6.863, 9.683], [8.123, 5.585, 2.013], [4.287, 3.189, 6.971], [5.619, 1.529, 8.858], [1.314, 1.851, 6.024], [2.061, 0.059, 8.529], [9.48, 9.271, 9.999], [3.953, 7.264, 9.587], [9.039, 0.306, 6.441], [4.029, 2.282, 2.859], [1.776, 7.764, 8.359], [5.888, 7.831, 0.918], [3.521, 5.974, 7.382], [7.558, 1.185, 4.517], [6.867, 9.25, 5.55], [2.562, 2.256, 10.015], [0.272, 5.898, 2.667], [5.701, 5.523, 0.387], [9.325, 0.148, 1.86], [1.727, 3.155, 3.797], [3.88, 4.499, 4.589], [7.0, 9.844, 8.436], [2.336, 0.636, 3.926], [5.021, 0.552, 4.468], [2.99, 4.459, 1.905], [4.719, 3.851, 9.364], [10.278, 9.151, 4.109], [0.519, 7.028, 0.209], [10.132, 1.425, 4.143], [1.202, 9.348, 1.921], [2.807, 7.273, 1.724]], "Si": [[10.102, 9.311, 2.499], [6.527, 10.372, 4.357], [2.342, 9.151, 7.621], [5.378, 2.975, 8.157], [1.249, 1.729, 4.433], [9.517, 7.772, 0.17], [9.378, 0.326, 0.239], [1.043, 8.448, 5.013], [2.716, 6.513, 8.804], [5.469, 6.868, 9.957], [8.973, 1.462, 5.324], [7.851, 4.049, 6.548], [2.59, 8.703, 2.478], [1.416, 1.393, 9.235], [3.181, 3.624, 3.29], [3.857, 0.7, 3.348], [0.455, 3.006, 6.82], [6.65, 0.491, 9.554], [7.889, 6.734, 8.176], [5.591, 9.318, 1.68], [9.185, 6.51, 2.774]], "Ti": [[3.303, 3.851, 10.434], [1.571, 6.036, 1.271]]}}, "run_times": ["a learned potential's quench at 7 K/ps in LAMMPS, 4 melts to a run, 4 runs (401 atoms): 4,087 to 4,168 s each on 4 vCPUs (AMD EPYC).", "a learned potential's quench of 6 small cells in LAMMPS (80 atoms): 190 s on 4 vCPUs (AMD EPYC).", "r²SCAN relaxation, 6 runs (78 to 83 atoms): 17 to 73 s each on 16 vCPUs (AMD EPYC).", "r²SCAN single point, 6 runs (78 to 83 atoms): 5 to 17 s each on 16 vCPUs (AMD EPYC, Intel Xeon).", "HSE06 single point, 6 runs (78 to 83 atoms): 13 to 59 s each on 16 vCPUs (AMD EPYC, Intel Xeon)."]}